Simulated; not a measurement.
{"material": "P3₁21 Se(10-10) on R3m BaTiO₃(11-20)", "family": "junctions of semiconductors and insulators", "design": {"substrate": "BaTiO3 R3m", "film": "Se", "fit": 1}, "method": "One abrupt interface between two stoichiometric slabs in vacuum, at 0 K, with the film strained to the substrate. Indices are on the axes of each space group's standard setting. Each crystal was relaxed beforehand in r²SCAN+rVV10 in VASP. The learned potential PET-MAD ranked its faces and endings, and with D3 chose the arrangement, and but for magnetic metals and some other magnets set the film's thinning and inner displacements and each slab's far face, which DFT holds as they are. r²SCAN+rVV10 in our DFT code (PAW, 480 eV, dipole correction) relaxed up to 6 Å on each side of the interface, and the same atoms of each slab alone, for up to three pairs of endings. The values are those of the pair with the highest work of separation less the cost of its two cuts, which is the potential's less what the bare slabs gain in DFT. Band edges are those of the unstrained bulk crystals in HSE06, plus any spin–orbit shift from r²SCAN in VASP, lined up by the atoms' potentials in each slab's middle, and followed to the interface along any field there.", "check_against_measurements": {"summary": "The valence offsets were compared with published measurements on 103 pairs, whatever face was measured, and the conduction offsets on 40, many of them derived from measured gaps. They were 0.91 and 0.93 eV off (root mean square). Half of the valence offsets were within 0.38 eV, but 19 missed by over 1 eV, and the worst by 3.9 eV. Sorted afterwards, those with a face that is said to be made neutral by a partly filled plane, or with a warning of a field, did no better than predicting no change, and those with a gap of over 6 eV were about 1.2 eV off. The work and the dipole are unchecked. About a fifth of the library was added after this comparison: most of its magnets, ordered alloys and semimetals, every crystal of over 24 atoms, and those with Pr, Nd or a noble gas.", "properties": {"valence offset": {"bar": "missed, with a mean error in a change of 0.92 eV, against a bar of 0.35 and 1.76 for predicting no change", "least_change_taken_as_resolved": "0.95 eV"}, "conduction offset": {"bar": "missed, with a mean error in a change of 0.70 eV, against a bar of 0.35 and 1.42 for predicting no change", "least_change_taken_as_resolved": "0.95 eV"}}}, "warnings": ["Nothing tests how far the two crystals would react in time, or whether this interface could be grown. Other faces, endings or oxygen contents can give very different values."], "caution": "Some of these results are doubtful; see the notes after them.", "substrate": {"formula": "BaTiO3", "space_group": "R3m", "lattice_lengths_A": [5.654, 5.654, 6.944], "face": "(11-20)", "cells_in_the_ending": 1, "outer_planes_before_relaxing": "O, BaTiO at 1.4 Å, O₂ at 2.8 Å (the cut goes through a plane of O₂, and leaves it partly filled, with O)", "on_the_relaxed_bare_face": "each element's outermost atom lies at a depth of 0.0 Å for O, 1.0 Å for Ba and 1.2 Å for Ti", "hse06_gap_eV": 3.67, "r2scan_rvv10_gap_without_spin_orbit_coupling_eV": 2.6, "spin_orbit_coupling_included": true, "bare_ionisation_energy_eV": 7.01, "bare_electron_affinity_eV": 3.35}, "film": {"formula": "Se", "space_group": "P3_121", "lattice_lengths_A": [4.312, 4.312, 5.031], "face": "(10-10)", "cells_in_the_ending": 1, "outer_planes_before_relaxing": "Se, Se at 0.9 Å, Se at 1.7 Å", "note": "The lattice lengths are the unstrained crystal's, and the bare levels the strained film's.", "hse06_gap_eV": 1.57, "r2scan_rvv10_gap_without_spin_orbit_coupling_eV": 1.09, "spin_orbit_coupling_included": true, "bare_ionisation_energy_eV": 5.61, "bare_electron_affinity_eV": 4.03}, "fit": "4 cells of Se(10-10) on 4 of BaTiO₃(11-20), with [1-213] along [2-201], in 90.7 Å² and 212 atoms; the film is strained by +4.6% and −0.1% in the plane and −1.8% along its normal", "values": {"valence_offset_eV": 1.5, "conduction_offset_eV": -0.59, "work_of_separation_J_per_m2": 0.37, "shortest_distance_across_A": 2.67, "interface_dipole_eV": 0.1, "alignment": "straddling (type I), with the lower conduction edge in Se and the higher valence edge in Se"}, "standard_errors": {}, "definitions": {"valence_offset_eV": "The film's valence edge less the substrate's.", "conduction_offset_eV": "The film's conduction edge less the substrate's.", "work_of_separation_J_per_m2": "The energy to part the interface into two relaxed slabs, with the film still strained.", "shortest_distance_across_A": "The shortest distance between an atom of the substrate and one of the film.", "interface_dipole_eV": "How far joining raises the film's levels against the substrate's, from where a common vacuum level puts them."}, "search": ["the learned potential PET-MAD, with D3's dispersion, relaxed 32 placings, and has a work of separation of 0.44 J/m² for this one", "BaTiO₃ ends, before relaxing and in one cell of its face, in O, BaTiO at 1.4 Å, O₂ at 2.8 Å (the cut goes through a plane of O₂, and leaves it partly filled, with O)", "Se ends, before relaxing and in one cell of its face, in Se, Se at 0.9 Å, Se at 1.7 Å", "Se is chiral, and the search may have laid it in either hand"], "other_endings": [], "bonding": "shortest distance across 2.67 Å (Se–O, the film's atom first); contacts within 1.17 times their covalent radii and 0.7 Å of both atoms' shortest: Se–Ba 3.3 per nm² at 3.56–3.68 Å", "structure": {"cell_A": [[-3.986, 5.664, 0.0], [-12.02, -5.664, 0.0], [0.0, 0.0, 56.0]], "symbols": "O Ba Ti O O O Ba Ti O O O Ba Ti O O O Ba Ti O O O Ba Ti O O O Ba Ti O O O Ba Ti O O O Ba Ti O O O Ba Ti O O O Ba Ti O O O Ba Ti O O O Ba Ti O O O Ba Ti O O O Ba Ti O O O Ba Ti O O O Ba Ti O O O Ba Ti O O O Ba Ti O O O Ba Ti O O O Ba Ti O O O Ba Ti O O O Ba Ti O O O Ba Ti O O O Ba Ti O O O Ba Ti O O O Ba Ti O O O Ba Ti O O O Ba Ti O O Se Se Se Se Se Se Se Se Se Se Se Se Se Se Se Se Se Se Se Se Se Se Se Se Se Se Se Se Se Se Se Se Se Se Se Se Se Se Se Se Se Se Se Se Se Se Se Se Se Se Se Se Se Se Se Se Se Se Se Se Se Se Se Se Se Se Se Se Se Se Se Se", "substrate_atoms": 140, "positions_from_the_learned_potential_A": [[-6.04, -1.43, 7.26], [-4.02, -0.02, 8.29], [-6.01, -2.63, 8.52], [-8.04, 2.67, 8.44], [-6.05, -1.51, 9.93], [-10.05, 1.24, 9.78], [-8.0, 2.82, 11.29], [-9.95, 0.08, 11.23], [-4.08, -0.05, 11.24], [-10.04, 1.34, 12.65], [-6.05, -1.49, 12.69], [-4.0, -0.0, 14.09], [-5.97, -2.78, 14.09], [-8.06, 2.77, 14.09], [-6.05, -1.49, 15.48], [-10.04, 1.34, 15.52], [-8.0, 2.83, 16.91], [-9.97, 0.05, 16.91], [-4.07, -0.06, 16.91], [-10.04, 1.34, 18.31], [-6.05, -1.49, 18.34], [-4.0, -0.0, 19.74], [-5.97, -2.78, 19.74], [-8.06, 2.77, 19.74], [-6.05, -1.51, 21.11], [-10.04, 1.35, 21.21], [-7.99, 2.81, 22.52], [-9.95, 0.08, 22.61], [-4.07, -0.07, 22.58], [-10.06, 1.24, 24.08], [-6.03, -1.54, 23.88], [-4.01, -0.02, 25.67], [-5.96, -2.66, 25.28], [-8.04, 2.66, 25.35], [-6.0, -1.47, 26.56], [-6.03, 4.23, 7.26], [-4.01, 5.64, 8.29], [-6.0, 3.03, 8.52], [-4.04, 2.67, 8.44], [-6.03, 4.16, 9.93], [-6.05, 1.24, 9.78], [-4.0, 2.82, 11.29], [-5.95, 0.08, 11.23], [-4.06, 5.61, 11.24], [-6.04, 1.34, 12.65], [-6.03, 4.17, 12.69], [-3.99, 5.66, 14.09], [-5.96, 2.89, 14.09], [-4.06, 2.77, 14.09], [-6.03, 4.17, 15.48], [-6.04, 1.34, 15.52], [-4.0, 2.83, 16.91], [-5.96, 0.05, 16.91], [-4.05, 5.6, 16.91], [-6.04, 1.34, 18.31], [-6.03, 4.17, 18.34], [-3.99, 5.66, 19.74], [-5.96, 2.89, 19.74], [-4.06, 2.77, 19.74], [-6.04, 4.15, 21.1], [-6.04, 1.34, 21.21], [-3.99, 2.82, 22.52], [-5.93, 0.07, 22.61], [-4.06, 5.6, 22.58], [-6.03, 1.21, 24.07], [-6.01, 4.12, 23.87], [-0.04, 0.0, 25.6], [-5.97, 2.99, 25.28], [-4.02, 2.67, 25.38], [-6.03, 4.18, 26.53], [-14.05, -1.43, 7.26], [-12.02, -0.02, 8.29], [-14.02, -2.63, 8.52], [-12.06, -3.0, 8.44], [-14.05, -1.51, 9.93], [-2.04, 1.24, 9.78], [-12.02, -2.84, 11.29], [-1.94, 0.08, 11.23], [-12.08, -0.05, 11.24], [-2.04, 1.34, 12.65], [-14.05, -1.49, 12.69], [-12.01, -0.0, 14.09], [-13.97, -2.78, 14.09], [-12.08, -2.89, 14.09], [-14.05, -1.49, 15.48], [-2.04, 1.34, 15.52], [-12.02, -2.84, 16.91], [-1.96, 0.05, 16.91], [-12.07, -0.06, 16.91], [-2.04, 1.34, 18.31], [-14.05, -1.49, 18.34], [-12.01, -0.0, 19.74], [-13.97, -2.78, 19.74], [-12.08, -2.89, 19.74], [-14.05, -1.5, 21.1], [-2.04, 1.34, 21.2], [-12.02, -2.84, 22.53], [-1.94, 0.08, 22.62], [-12.09, -0.05, 22.59], [-2.05, 1.23, 24.06], [-14.05, -1.53, 23.86], [-12.02, 0.06, 25.6], [-14.02, -2.62, 25.3], [-12.09, -2.98, 25.39], [-14.06, -1.36, 26.52], [-10.04, -1.43, 7.26], [-8.02, -0.02, 8.29], [-10.02, -2.63, 8.52], [-8.06, -3.0, 8.44], [-10.05, -1.51, 9.93], [-10.06, -4.42, 9.78], [-8.01, -2.84, 11.29], [-13.95, 0.08, 11.23], [-8.08, -0.05, 11.24], [-10.06, -4.33, 12.65], [-10.05, -1.49, 12.69], [-8.01, -0.0, 14.09], [-9.97, -2.78, 14.09], [-8.08, -2.89, 14.09], [-10.05, -1.49, 15.48], [-10.06, -4.33, 15.52], [-8.01, -2.84, 16.91], [-13.97, 0.05, 16.91], [-8.07, -0.06, 16.91], [-10.06, -4.33, 18.31], [-10.05, -1.49, 18.34], [-8.01, -0.0, 19.74], [-9.97, -2.78, 19.74], [-8.08, -2.89, 19.74], [-10.05, -1.5, 21.11], [-10.06, -4.31, 21.2], [-8.02, -2.84, 22.54], [-13.96, 0.09, 22.61], [-8.09, -0.06, 22.61], [-10.08, -4.43, 24.07], [-10.09, -1.51, 23.89], [-8.0, -0.04, 25.61], [-10.04, -2.62, 25.32], [-8.1, -2.93, 25.34], [-10.07, -1.42, 26.58], [-5.3, -1.57, 48.74], [-7.95, 2.32, 47.96], [-5.92, 3.26, 47.09], [-9.72, 2.13, 44.96], [-3.4, -1.11, 44.17], [-6.37, 1.23, 43.31], [-5.22, -1.39, 41.31], [-7.89, 2.43, 40.5], [-5.87, 3.35, 39.64], [-9.72, 2.15, 37.64], [-3.4, -1.11, 36.84], [-6.37, 1.23, 35.97], [-5.22, -1.39, 33.98], [-7.93, 2.44, 33.11], [-5.88, 3.37, 32.34], [-9.74, 2.27, 29.96], [-3.33, -0.65, 29.15], [-6.27, 1.72, 28.51], [-4.29, 2.68, 48.74], [-2.95, 0.9, 47.96], [-12.94, -3.82, 47.09], [-4.72, 0.72, 44.96], [-2.39, 3.14, 44.17], [-1.38, -0.19, 43.31], [-4.21, 2.86, 41.31], [-2.89, 1.02, 40.5], [-12.89, -3.73, 39.64], [-4.72, 0.73, 37.64], [-2.39, 3.14, 36.84], [-1.38, -0.19, 35.97], [-4.21, 2.86, 33.98], [-2.92, 1.04, 33.12], [-12.88, -3.66, 32.35], [-4.73, 0.93, 30.18], [-2.4, 3.33, 29.6], [-1.2, 0.43, 28.88], [-11.31, -4.4, 48.74], [-13.96, -0.51, 47.96], [-11.93, 0.43, 47.09], [-3.71, 4.97, 44.96], [-9.41, -3.94, 44.17], [-12.38, -1.6, 43.31], [-11.23, -4.23, 41.31], [-13.9, -0.4, 40.5], [-11.88, 0.52, 39.64], [-3.71, 4.98, 37.64], [-9.41, -3.94, 36.84], [-12.38, -1.6, 35.97], [-11.23, -4.23, 33.98], [-13.91, -0.41, 33.18], [-11.87, 0.47, 32.31], [-15.63, -0.45, 30.45], [-9.43, -4.02, 29.12], [-12.34, -1.66, 28.6], [-10.3, -0.15, 48.74], [-8.96, -1.93, 47.96], [-6.93, -0.99, 47.09], [-10.73, -2.11, 44.96], [-8.4, 0.31, 44.17], [-7.39, -3.02, 43.31], [-10.22, 0.02, 41.31], [-8.9, -1.82, 40.5], [-6.88, -0.9, 39.64], [-10.73, -2.1, 37.64], [-8.4, 0.31, 36.84], [-7.39, -3.02, 35.97], [-10.22, 0.02, 33.98], [-8.92, -1.82, 33.18], [-6.89, -0.92, 32.33], [-10.6, -2.16, 30.12], [-8.3, 0.59, 29.07], [-7.42, -3.01, 28.3]], "relaxed_positions_A": [[-6.04, -1.43, 7.26], [-4.02, -0.02, 8.29], [-6.01, -2.63, 8.52], [-8.04, 2.67, 8.44], [-6.05, -1.51, 9.93], [-10.05, 1.24, 9.78], [-8.0, 2.82, 11.29], [-9.95, 0.08, 11.23], [-4.08, -0.05, 11.24], [-10.04, 1.34, 12.65], [-6.05, -1.49, 12.69], [-4.0, -0.0, 14.09], [-5.97, -2.78, 14.09], [-8.06, 2.77, 14.09], [-6.05, -1.49, 15.48], [-10.04, 1.34, 15.52], [-8.0, 2.83, 16.91], [-9.97, 0.05, 16.91], [-4.07, -0.06, 16.91], [-10.04, 1.34, 18.31], [-6.05, -1.49, 18.34], [-4.0, -0.0, 19.74], [-5.97, -2.78, 19.74], [-8.06, 2.77, 19.74], [-6.05, -1.51, 21.12], [-10.04, 1.34, 21.21], [-7.99, 2.8, 22.54], [-9.95, 0.06, 22.6], [-4.07, -0.08, 22.59], [-10.05, 1.22, 24.07], [-6.03, -1.54, 23.9], [-4.02, -0.06, 25.59], [-5.99, -2.69, 25.28], [-8.04, 2.64, 25.35], [-6.02, -1.5, 26.58], [-6.03, 4.23, 7.26], [-4.01, 5.64, 8.29], [-6.0, 3.03, 8.52], [-4.04, 2.67, 8.44], [-6.03, 4.16, 9.93], [-6.05, 1.24, 9.78], [-4.0, 2.82, 11.29], [-5.95, 0.08, 11.23], [-4.06, 5.61, 11.24], [-6.04, 1.34, 12.65], [-6.03, 4.17, 12.69], [-3.99, 5.66, 14.09], [-5.96, 2.89, 14.09], [-4.06, 2.77, 14.09], [-6.03, 4.17, 15.48], [-6.04, 1.34, 15.52], [-4.0, 2.83, 16.91], [-5.96, 0.05, 16.91], [-4.05, 5.6, 16.91], [-6.04, 1.34, 18.31], [-6.03, 4.17, 18.34], [-3.99, 5.66, 19.74], [-5.96, 2.89, 19.74], [-4.06, 2.77, 19.74], [-6.04, 4.15, 21.11], [-6.04, 1.33, 21.21], [-4.0, 2.8, 22.53], [-5.94, 0.05, 22.59], [-4.06, 5.59, 22.58], [-6.03, 1.2, 24.07], [-6.02, 4.11, 23.89], [-0.04, -0.06, 25.54], [-5.98, 2.96, 25.29], [-4.02, 2.64, 25.37], [-6.03, 4.14, 26.56], [-14.05, -1.43, 7.26], [-12.02, -0.02, 8.29], [-14.02, -2.63, 8.52], [-12.06, -3.0, 8.44], [-14.05, -1.51, 9.93], [-2.04, 1.24, 9.78], [-12.02, -2.84, 11.29], [-1.94, 0.08, 11.23], [-12.08, -0.05, 11.24], [-2.04, 1.34, 12.65], [-14.05, -1.49, 12.69], [-12.01, -0.0, 14.09], [-13.97, -2.78, 14.09], [-12.08, -2.89, 14.09], [-14.05, -1.49, 15.48], [-2.04, 1.34, 15.52], [-12.02, -2.84, 16.91], [-1.96, 0.05, 16.91], [-12.07, -0.06, 16.91], [-2.04, 1.34, 18.31], [-14.05, -1.49, 18.34], [-12.01, -0.0, 19.74], [-13.97, -2.78, 19.74], [-12.08, -2.89, 19.74], [-14.05, -1.5, 21.11], [-2.04, 1.34, 21.21], [-12.02, -2.86, 22.54], [-1.95, 0.06, 22.6], [-12.09, -0.07, 22.59], [-2.04, 1.21, 24.06], [-14.05, -1.54, 23.88], [-12.03, 0.0, 25.53], [-14.02, -2.66, 25.29], [-12.08, -3.01, 25.38], [-14.05, -1.42, 26.53], [-10.04, -1.43, 7.26], [-8.02, -0.02, 8.29], [-10.02, -2.63, 8.52], [-8.06, -3.0, 8.44], [-10.05, -1.51, 9.93], [-10.06, -4.42, 9.78], [-8.01, -2.84, 11.29], [-13.95, 0.08, 11.23], [-8.08, -0.05, 11.24], [-10.06, -4.33, 12.65], [-10.05, -1.49, 12.69], [-8.01, -0.0, 14.09], [-9.97, -2.78, 14.09], [-8.08, -2.89, 14.09], [-10.05, -1.49, 15.48], [-10.06, -4.33, 15.52], [-8.01, -2.84, 16.91], [-13.97, 0.05, 16.91], [-8.07, -0.06, 16.91], [-10.06, -4.33, 18.31], [-10.05, -1.49, 18.34], [-8.01, -0.0, 19.74], [-9.97, -2.78, 19.74], [-8.08, -2.89, 19.74], [-10.05, -1.5, 21.12], [-10.06, -4.32, 21.2], [-8.03, -2.86, 22.55], [-13.96, 0.07, 22.59], [-8.08, -0.08, 22.6], [-10.08, -4.45, 24.06], [-10.08, -1.52, 23.9], [-8.02, -0.07, 25.57], [-10.04, -2.65, 25.31], [-8.09, -2.97, 25.35], [-10.07, -1.46, 26.59], [-5.25, -1.49, 48.59], [-7.9, 2.4, 47.81], [-5.87, 3.34, 46.95], [-9.67, 2.21, 44.81], [-3.35, -1.03, 44.02], [-6.32, 1.31, 43.16], [-5.18, -1.31, 41.16], [-7.84, 2.51, 40.35], [-5.82, 3.43, 39.49], [-9.67, 2.23, 37.49], [-3.35, -1.03, 36.69], [-6.32, 1.31, 35.82], [-5.18, -1.31, 33.83], [-7.88, 2.49, 33.01], [-5.85, 3.46, 32.2], [-9.7, 2.32, 30.02], [-3.34, -0.67, 29.16], [-6.3, 1.72, 28.53], [-4.24, 2.76, 48.59], [-2.9, 0.98, 47.81], [-12.89, -3.74, 46.95], [-4.67, 0.8, 44.81], [-2.34, 3.22, 44.02], [-1.33, -0.11, 43.16], [-4.16, 2.93, 41.16], [-2.84, 1.1, 40.35], [-12.84, -3.65, 39.49], [-4.67, 0.81, 37.49], [-2.34, 3.22, 36.69], [-1.33, -0.11, 35.82], [-4.16, 2.93, 33.83], [-2.87, 1.11, 32.99], [-12.83, -3.56, 32.19], [-4.71, 0.97, 30.19], [-2.43, 3.36, 29.6], [-1.25, 0.47, 28.84], [-11.26, -4.32, 48.59], [-13.91, -0.43, 47.81], [-11.88, 0.51, 46.95], [-3.66, 5.05, 44.81], [-9.36, -3.86, 44.02], [-12.33, -1.53, 43.16], [-11.19, -4.15, 41.16], [-13.85, -0.32, 40.35], [-11.83, 0.6, 39.49], [-3.66, 5.06, 37.49], [-9.36, -3.86, 36.69], [-12.33, -1.53, 35.82], [-11.19, -4.15, 33.83], [-13.86, -0.33, 33.03], [-11.82, 0.58, 32.15], [-15.66, -0.4, 30.42], [-9.42, -3.94, 29.32], [-12.36, -1.68, 28.58], [-10.25, -0.08, 48.59], [-8.91, -1.85, 47.81], [-6.88, -0.91, 46.95], [-10.68, -2.03, 44.81], [-8.35, 0.39, 44.02], [-7.34, -2.94, 43.16], [-10.17, 0.1, 41.16], [-8.85, -1.74, 40.35], [-6.83, -0.82, 39.49], [-10.68, -2.02, 37.49], [-8.35, 0.39, 36.69], [-7.34, -2.94, 35.82], [-10.17, 0.1, 33.83], [-8.88, -1.76, 33.06], [-6.85, -0.84, 32.18], [-10.63, -2.04, 30.19], [-8.32, 0.58, 29.12], [-7.43, -2.96, 28.39]], "largest_force_eV_per_A": 0.019}, "notes_on_the_results": {"warnings": ["BaTiO₃'s bare levels, and so the dipole, are those of its partly filled plane, and may be far from a real surface's. So may the line-up, where the crystals hardly bond."]}, "run_times": ["structure search with the learned potential PET-MAD and D3 (212 atoms): 705 s on 16 vCPUs (AMD EPYC).", "r²SCAN+rVV10 potentials and edges of a bulk crystal in our DFT code, 2 runs (3 to 5 atoms): 8 to 14 s each on 16 vCPUs (Intel Xeon).", "HSE06 band edges of a bulk crystal in our DFT code, 2 runs (3 to 5 atoms): 6 to 12 s each on 16 vCPUs (AMD EPYC).", "r²SCAN+rVV10 relaxation of a slab in our DFT code, 3 runs (72 to 212 atoms): 94 to 2,639 s each on 16 vCPUs (AMD EPYC).", "r²SCAN+rVV10 single point of a slab in our DFT code, 3 runs (72 to 212 atoms): 41 to 688 s each on 16 vCPUs (AMD EPYC)."]}